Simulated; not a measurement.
{"series": "Adsorption of the compounds MMe3 on zinc-blende ZnS(110), with one H₂S for each top Zn, a third of them split into SH and H", "what_changes": "the central atom M", "about": "These values are gathered from the members' own records, and the series may have further members that aren't given here. A pair of members is compared in the methods that have both. The methods disagree on it if two put it in opposite orders, each by more than any stated margin, and it's otherwise too close to tell if one is within that margin. Signs are counted likewise. A percentage is null where the mean size is within the margin. Agreement between methods doesn't show that they're right.", "quantities": [{"quantity": "adsorption energy, in eV", "methods_and_checks": ["Plane-wave PAW DFT, with one adsorbate in a periodic slab's cell. A learned potential proposed the poses, r²SCAN+rVV10 relaxed the best, and the other functionals took its lowest structure, which they relaxed again on metals and left as it was elsewhere, so another form may be lower in them. Each value is for the lowest structure found in which the adsorbate stays whole, counted from the clean slab and the free adsorbate, and is negative for binding. A member that reacted in every start, or in effect in its lowest structure, is missing. Reactions weren't searched for and no barrier was calculated, so a member with no remark on a lower product may be only metastable too. Members can also differ in their cell, as each one's coverage shows, and unlike surfaces in their slab's thickness and in how fully they're ended."], "members": [{"member": "AlMe3", "note": "0.8 per nm²; Al bonded to the surface's S at 2.48 Å; counted from another form of the clean slab, 0.08 eV below its first in r²SCAN+rVV10; counted from the monomer, though its vapour can be largely dimers; its class is unchecked against measurements", "r²SCAN+rVV10": -0.96, "rev-vdW-DF2": -0.85, "RPBE-D3": -0.84, "HSE06-D3": -1.06, "ωB97M-V": -1.01}, {"member": "GaMe3", "note": "0.8 per nm²; Ga bonded to the surface's S at 2.59 Å; counted from another form of the clean slab, 0.08 eV below its first in r²SCAN+rVV10; its class is unchecked against measurements", "r²SCAN+rVV10": -0.77, "rev-vdW-DF2": -0.66, "RPBE-D3": -0.64, "HSE06-D3": -0.85, "ωB97M-V": -0.81}, {"member": "InMe3", "note": "0.8 per nm²; In bonded to the surface's S at 2.77 Å; counted from another form of the clean slab, 0.06 eV below its first in r²SCAN+rVV10; its class is unchecked against measurements", "r²SCAN+rVV10": -0.86, "rev-vdW-DF2": -0.73, "RPBE-D3": -0.69, "HSE06-D3": -0.94, "ωB97M-V": -0.91}], "agreement": {"margin": 0.05, "all methods": {"on_each_member's_sign": {"agree": 3, "disagree": 0}, "on_each_pair's_order": {"agree": 2, "disagree": 0, "too_close_to_tell": 1}}, "rev-vdW-DF2 against r²SCAN+rVV10": {"on_each_member's_sign": {"agree": 3, "disagree": 0}, "on_each_pair's_order": {"agree": 3, "disagree": 0}, "mean_difference": 0.117, "mean_absolute_difference_as_percent_of_the_mean_size": 13.5, "mean_absolute_difference_in_changes_between_members_as_percent_of_their_mean_size": 10.5}, "RPBE-D3 against r²SCAN+rVV10": {"on_each_member's_sign": {"agree": 3, "disagree": 0}, "on_each_pair's_order": {"agree": 2, "disagree": 0, "too_close_to_tell": 1}, "mean_difference": 0.14, "mean_absolute_difference_as_percent_of_the_mean_size": 16.2, "mean_absolute_difference_in_changes_between_members_as_percent_of_their_mean_size": 26.3}, "HSE06-D3 against r²SCAN+rVV10": {"on_each_member's_sign": {"agree": 3, "disagree": 0}, "on_each_pair's_order": {"agree": 3, "disagree": 0}, "mean_difference": -0.0867, "mean_absolute_difference_as_percent_of_the_mean_size": 10.0, "mean_absolute_difference_in_changes_between_members_as_percent_of_their_mean_size": 10.5}, "ωB97M-V against r²SCAN+rVV10": {"on_each_member's_sign": {"agree": 3, "disagree": 0}, "on_each_pair's_order": {"agree": 3, "disagree": 0}, "mean_difference": -0.0467, "mean_absolute_difference_as_percent_of_the_mean_size": 5.4, "mean_absolute_difference_in_changes_between_members_as_percent_of_their_mean_size": 5.3}}}]}